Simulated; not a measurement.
{"property": "nucleation of a metal on a surface: a small cluster, flat against heaped", "metal": "Mo", "atoms": 3, "substrate": "Ru(0001), with a quarter layer of O in hcp hollows (2×2)", "series": ["Mo clusters on Ru(0001), with a quarter layer of O in hcp hollows (2×2), by the number of atoms", "Clusters of 3 atoms on Ru(0001), with a quarter layer of O in hcp hollows (2×2), by the metal", "Clusters of 3 Mo atoms, by the substrate"], "slab": "The slab was cut from the bulk crystal, with 4 atomic layers. The lowest 2 are held at the bulk's places. Its cell has 68 atoms.", "method": "Plane-wave PAW DFT, with a dipole correction, a 3×3 k-mesh and 0.15 eV of Gaussian smearing, from which the energies are extrapolated to none. r²SCAN+rVV10 (cutoff 570 eV) chose the structures. RPBE (510 eV) and PBEsol (510 eV) relaxed those again wherever they give a value, with no wider search. All are on r²SCAN+rVV10's lattice. In the DFT code each final energy had a search for lower electronic states with collinear spins, which doesn't try every magnetic order. There is no spin–orbit, zero-point or thermal term, and no vibrations were calculated. The free atom is in each method's lowest state, which needn't be the real atom's.", "search": "The learned potentials PET-MAD-S v1.6.0 and PET-OMat-S v1.0.0 (with D3) and a third one relaxed 370 random, grown and altered starts, and any that split or came within 4.3 Å of its periodic image was dropped. r²SCAN+rVV10 at 450 eV on a 2×2 k-mesh shifted off Γ began to relax 13 of their low structures, and went on with 4, of which 3 had the full settings. A potential also chose some of the relaxations' steps, but every structure here ends on DFT's own forces (at most 0.06 eV/Å, or 0.08 in the other relaxed methods).", "definitions": "A cluster is heaped if an atom sits on top of others, or stands over 1.2 Å above one and clearly further from the slab, so an upright one counts. Any other is called flat, and can be tilted, puckered or even three-dimensional. Either may be a saddle. One under which a bond of the slab has parted counts apart, as reacted. Reactions, alloying and defects weren't searched for. But for their difference, the energies are of the lower of flat and heaped, and a positive binding is a gain.", "known_errors": "This method missed our own marks against measurements. In r²SCAN+rVV10, dimers' binding on metals had a median error of 47% (0.09 eV; always guessing the measured median gives 34%), too strong in 6 of 14, with the right sign in 10 of 11 changes over 0.1 eV. Lone atoms' binding, nearly all on metals, had a median error of 26% (0.53 eV; always guessing the measured median gives 15%), too strong in 21 of 26, with the right sign in 48 of 62 changes over 0.1 eV. Whether the flat cluster of six is the lower gave the observed wetting in 50 of 59 pairs, and wrongly said 'wets' in 9 and 'does not wet' in 0, while guessing that metals alone are wetted gets 50. No nitride, silica or passivated face was among these. A search of twice the effort from another seed, on 25 random pairs of this sort, ended over 0.1 eV lower for 8 of 129 structures and as much higher for 1 (by at most 1.2 eV, or 11% of that one's binding against free atoms). It found 6 forms that the first hadn't, and missed 3. With a denser mesh (and a metal one layer thicker) or a wider sheet, the binding per atom of 12 clusters of four against free atoms moved by at most 0.09 eV (2%). Heaped less flat moved by at most 0.11 eV (10% of its mean size), but for one case whose new search missed the lowest heap, by 2.0 eV.", "doubts": ["Some of these results are doubtful; see the notes after them."], "energies_eV": {"binding per atom, against lone adatoms": {"r²SCAN+rVV10": 0.68, "RPBE": 0.71, "PBEsol": 0.73}, "binding of the last atom, against a lone adatom": {"r²SCAN+rVV10": 1.14, "RPBE": 1.14, "PBEsol": 1.23}, "energy per atom over the bulk metal": {"r²SCAN+rVV10": 1.6, "RPBE": 1.54, "PBEsol": 1.61}, "binding per atom, against free atoms": {"r²SCAN+rVV10": 4.38, "RPBE": 4.11, "PBEsol": 5.51}}, "agreement_on_the_sign": {"binding per atom, against lone adatoms": "all 3 methods agree"}, "forms_not_found": {"heaped": "The potentials' search gave no heaped structure, so DFT tried none."}, "reacted_over_the_lowest_intact_in_r²SCAN+rVV10_eV": -4.89, "structures_in_r²SCAN+rVV10": {"surface_cell_ang": [[10.79, 0.0], [-5.39, 9.34]], "flat": {"shape": "planar", "raised_atoms": 0, "distances_between_neighbours_ang": [2.36, 2.36, 2.36], "each_atom's_nearest_in_the_slab_ang": ["O 2.13", "O 2.13", "O 2.13"], "heights_over_the_clean_slab's_highest_atom_but_H_ang": [1.11, 1.11, 1.11], "largest_move_of_a_slab_atom_but_H_ang": 0.19, "bader_charge_e": 1.48, "atoms'_Hirshfeld_moments_muB": [0.0, 0.0, 0.0], "moment_of_the_cell_muB": 0.0, "work_function_eV": 4.08, "binding_within_the_cluster_lifted_off_and_frozen_eV": 3.56, "binding_of_that_frozen_cluster_to_the_slab_eV": 9.59, "distance_to_its_periodic_image_ang": 8.4, "atoms_from_its_middle_ang": ["Mo -1.18 -0.68 0.00", "Mo 1.18 -0.68 0.00", "Mo 0.00 1.36 0.00"], "nearest_slab_atoms_ang": ["O 0.00 3.26 -0.98", "O -2.82 -1.63 -0.98", "O 2.82 -1.63 -0.98", "Ru 0.00 0.00 -2.27", "Ru 1.29 -2.39 -2.20", "Ru 1.42 2.31 -2.20", "Ru -2.71 0.07 -2.20", "Ru -1.42 2.31 -2.20", "Ru -1.29 -2.39 -2.19", "Ru 2.71 0.07 -2.20"]}, "reacted": {"shape": "a line", "distances_between_neighbours_ang": [2.89, 2.94], "each_atom's_nearest_in_the_slab_ang": ["O 1.79, O 1.87", "O 1.92, O 1.92", "O 1.87, O 1.88"], "heights_over_the_clean_slab's_highest_atom_but_H_ang": [0.8, 0.87, 0.75], "slab_bonds_parted": {"O–Ru": 8}, "largest_move_of_a_slab_atom_but_H_ang": 2.99, "bader_charge_e": 4.28, "atoms'_Hirshfeld_moments_muB": [0.0, 0.0, 0.0], "moment_of_the_cell_muB": 0.0, "work_function_eV": 4.99, "distance_to_its_periodic_image_ang": 5.0, "atoms_from_its_middle_ang": ["Mo 2.92 0.02 -0.01", "Mo -0.02 0.05 0.06", "Mo -2.90 -0.08 -0.06"], "nearest_slab_atoms_ang": ["O 4.46 -0.88 0.13", "O -3.73 1.59 -0.25", "O 1.51 0.32 1.19", "O -1.52 -0.37 1.19", "Ru -3.74 -1.10 -2.00", "Ru 3.07 1.47 -1.93", "Ru 0.33 1.47 -1.89", "Ru 1.65 -1.02 -1.84", "Ru -1.04 -1.01 -1.92", "Ru -2.36 1.51 -1.90", "Ru 4.47 -1.03 -1.97", "Ru -5.01 1.39 -1.97"]}}, "lone_adatom": {"binding_against_the_free_atom_eV": {"r²SCAN+rVV10": 3.7, "RPBE": 3.39, "PBEsol": 4.78}, "in_r²SCAN+rVV10": {"each_atom's_nearest_in_the_slab_ang": ["Ru 2.24, Ru 2.48, Ru 2.48"], "heights_over_the_clean_slab's_highest_atom_but_H_ang": [0.69], "largest_move_of_a_slab_atom_but_H_ang": 0.15, "bader_charge_e": 0.69, "atoms'_Hirshfeld_moments_muB": [1.2], "moment_of_the_cell_muB": 0.0, "work_function_eV": 4.41}}, "free_atom's_unpaired_electrons": {"r²SCAN+rVV10": 6.0, "RPBE": 6.0, "PBEsol": 6.0}, "bulk_metal_cohesive_energy_eV": {"r²SCAN+rVV10": 5.99, "RPBE": 5.65, "PBEsol": 7.12}, "clean_slab_in_r²SCAN+rVV10": {"work_function_eV": 5.3}, "other_runs": "Those of the lone adatom, the clean slab and the other references are in this pair's record of two atoms, and each smaller cluster's in its own.", "notes_on_the_results": {"doubts": ["With 1, 2 and 3 Mo a reacted structure lies lower in r²SCAN+rVV10, so the intact ones that the energies use are only metastable.", "The clean slab is magnetic in r²SCAN+rVV10, which may be an artefact, and the energies there include whatever of that magnetism the metal quenches."]}, "run_times": ["relaxations with a learned potential, and not DFT, 3 runs (71 atoms): 1 to 22 s each on one shared H100.", "search for a cluster's structures on the learned potential PET-MAD-S v1.6.0 (71 atoms): 1,033 s on 8 vCPUs (AMD EPYC).", "search for a cluster's structures on the learned potential PET-OMat-S v1.0.0 (71 atoms): 213 s on 8 vCPUs (AMD EPYC).", "r²SCAN+rVV10 points of a first look at a cluster, in the DFT code, 4 runs (71 atoms): 309 to 403 s each on 8 vCPUs (AMD EPYC).", "r²SCAN+rVV10 points of a first look at a cluster (first steps chosen on PET-MAD-S v1.6.0, corrected to them), in the DFT code, 6 runs (71 atoms): 315 to 510 s each on 8 vCPUs (AMD EPYC).", "r²SCAN+rVV10 points of a first look at a cluster (first steps chosen on PET-OMat-S v1.0.0, corrected to them), in the DFT code, 3 runs (71 atoms): 300 to 398 s each on 8 vCPUs (AMD EPYC).", "r²SCAN+rVV10 points that relax a cluster, with the search for lower states, in the DFT code, 2 runs (71 atoms): 2,108 to 2,374 s each on 16 vCPUs (AMD EPYC).", "r²SCAN+rVV10 points that relax a cluster, with the search for lower states (first steps chosen on PET-MAD-S v1.6.0, corrected to them), in the DFT code (71 atoms): 2,265 s on 16 vCPUs (AMD EPYC).", "RPBE points that relax a cluster, with the search for lower states, in the DFT code (71 atoms): 538 s on 16 vCPUs (AMD EPYC).", "PBEsol points that relax a cluster, with the search for lower states, in the DFT code (71 atoms): 466 s on 16 vCPUs (AMD EPYC).", "r²SCAN+rVV10 single points of a cluster lifted off its slab, with the search for lower states, in the DFT code (3 atoms): 289 s on 8 vCPUs (AMD EPYC)."]}